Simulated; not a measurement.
{"formula": "(H3O)VF6", "space_group": "P-1", "property": "effective masses", "method": {"name": "r²SCAN+rVV10 without spin–orbit coupling or phonons, as the bare bands' conductivity masses, averaged over each edge's carriers at 300 K", "program": "The DFT code and BoltzTraP2 26.3.1"}, "notes": ["A carrier's mass is the harmonic mean over directions.", "The distance to the next band is the least at one k-point, among the states within 0.1 eV of the edge.", "Values are capped at 50 mₑ. A heavier mass is only rough, and the interpolation's noise can make it far too light.", "Coordinates of k are in the reciprocal axes of the conventional cell.", "The remaining notes are on the crystal's structure and ground state.", "In a wide-gap oxide of Ti, V, Nb, Ta, Mo or W, the gap in r²SCAN+rVV10 is typically 0 to 15% below the measured edge of absorption, by our tests."], "caution": "The crystal's structure or ground state is in some doubt; see the notes after the results.", "values": {"electron_mass_mₑ": 33, "electron_masses_by_direction_mₑ": {"at 6° from a": 23, "at 20° from [01−1]": 37, "at 14° from [011]": 48}, "electron_density_of_states_mass_mₑ": 32, "effective_density_of_conduction_states_at_300_K_per_cm3": 4.5e+21, "conduction_bottom_at": "zone-boundary point k = (0.5, 0.5, 0.5)", "distance_to_the_next_conduction_band_eV": 0.0, "hole_mass_mₑ": 11, "hole_masses_by_direction_mₑ": {"at 15° from [111]": 5.4, "at 24° from [1−1−1]": 13, "at 11° from [01−1]": "over 50"}, "hole_density_of_states_mass_mₑ": 14, "effective_density_of_valence_states_at_300_K_per_cm3": 1.3e+21, "valence_top_at": "near k = (0.05, 0.19, −0.14)", "distance_to_the_next_valence_band_eV": 0.01}, "structure": {"cell": {"a": 4.709, "b": 6.389, "c": 7.386, "alpha": 87.65, "beta": 86.43, "gamma": 78.79}, "sites": [["V", "2i", 0.0208, 0.2418, 0.2417], ["O", "2i", 0.4818, 0.2637, 0.7445], ["H", "2i", 0.3743, 0.6406, 0.2619], ["H", "2i", 0.4232, 0.2289, 0.8732], ["H", "2i", 0.4401, 0.8686, 0.3233], ["F", "2i", 0.0787, 1.0022, 0.799], ["F", "2i", 0.2494, 0.6955, 0.5871], ["F", "2i", 0.1993, 0.6263, 0.9265], ["F", "2i", 0.1533, 0.48, 0.2857], ["F", "2i", 0.3211, 0.1808, 0.0714], ["F", "2i", 0.2715, 0.0952, 0.4008]], "relaxed_in": "r²SCAN+rVV10", "starting_structure": "a guess, made by putting other elements into another crystal's structure, and relaxing or resizing it with learned potentials"}, "ground_state": {"method": "r²SCAN+rVV10", "program": "dft", "energy_above_hull_meV_per_atom": 0, "magnetic_order": "none"}, "notes_on_the_results": {"notes": ["Holes, whose edge lies at a point near k = (0.05, 0.19, −0.14): 5.38 mₑ at 15° from [111], 13.0 at 24° from [1−1−1] and 71 at 11° from [01−1], with a harmonic mean of 10.8. Their density-of-states mass, with all bands and valleys, is 14.2 mₑ. At the edge's own wavevector, the next band lies 0.15 eV lower. Among the states within 0.1 eV of the edge, that vertical distance falls to about 0.01 eV.", "The remaining notes are on the crystal's structure and ground state.", "The crystal's relaxation moved far from the starting structure."], "on_the_method": {"known_error": "We have no test on crystals of molecules or on bands as narrow as its electrons' and holes', whose masses depend strongly on the functional, and whose real carriers often hop as small polarons."}}, "run_times": {"this_property": ["r²SCAN+rVV10 single point with band energies, 5 runs (22 atoms, 40 k-points): from 4 s (bands at 2 k-points) to 24 s (bands at 320 k-points) on 16 vCPUs (Intel Xeon), summing to 83 s.", "BoltzTraP2, band interpolation and Boltzmann transport (22 atoms, 15 bands, 388 irreducible k-points): 8 s on 4 vCPUs (Intel Xeon).", "Together these used 23 vCPU-minutes."]}}